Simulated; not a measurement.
{"formula": "Y6Sn2AsTe3", "space_group": "C2/m", "property": "plasma frequency and Fermi velocity", "method": {"name": "r²SCAN+rVV10", "program": "The DFT code and BoltzTraP2 26.3.1", "known_error": "In our tests on 28 metals, its plasma frequencies missed the measured ones by 13% in the median and were mostly too high, most of all in the magnets Fe and FeSn, at 1.7 and 2.6 times the measured."}, "notes": ["BoltzTraP2 interpolated the bands from 1171 irreducible k-points. The sums over the Fermi surface are at 300 K, without spin–orbit coupling. The plasma frequency is Drude's, unscreened. All electrons are taken to have one mean free path λ, which isn't calculated. Correlations that make electrons heavier are left out."], "values": {"plasma_frequency_eV": 2.92, "rms_fermi_velocity_1e5_m_per_s": 6.6, "resistivity_times_mean_free_path_1e-16_ohm_m2": 39.0, "lowest_plasma_frequency_eV": 2.68, "highest_plasma_frequency_eV": 3.09, "resistivity_times_mean_free_path_along_best_axis_1e-16_ohm_m2": 33.9, "resistivity_times_mean_free_path_along_worst_axis_1e-16_ohm_m2": 47.1}, "structure": {"cell": {"a": 18.928, "b": 4.316, "c": 8.697, "beta": 103.64}, "sites": [["Y", "4i", 0.1584, 0, 0.0875], ["Y", "4i", 0.169, 0, 0.5748], ["Y", "4i", 0.4966, 0, 0.7691], ["Sn", "4i", 0.334, 0, 0.669], ["As", "2a", 0, 0, 0], ["Te", "2c", 0, 0, 0.5], ["Te", "4i", 0.3332, 0, 0.1659]], "relaxed_in": "r²SCAN+rVV10", "starting_structure": "a guess, made by putting other elements into a known structure and scaling its cell"}, "ground_state": {"method": "r²SCAN+rVV10", "program": "dft", "energy_above_hull_meV_per_atom": 11, "magnetic_order": "none"}, "notes_on_the_results": {"notes": ["The plasma frequency is 3.09 eV along b, 2.96 at 30° from the normal to the ab plane and 2.68 at 8° from [10−1], with a root mean square of 2.92. On their own k-mesh, these sums have 0.22 states per eV and atom at the Fermi level.", "The resistivity times λ is 33.9 × 10⁻¹⁶ Ω m² along b, 38.1 at 16° from the normal to the ab plane and 47.1 at 16° from a, with a harmonic mean of 39.0."]}, "run_times": {"this_property": ["r²SCAN+rVV10 single point with band energies, 7 runs (12 atoms, 135 k-points): from 14 s (bands at 168 k-points) to 69 s (bands at 1,171 k-points) on 16 vCPUs (AMD EPYC), summing to 3.5 min.", "BoltzTraP2, band interpolation and Boltzmann transport, 4 runs (12 atoms, 5 bands): from 3 s (69 irreducible k-points) to 8 s (1,171 irreducible k-points) on 4 vCPUs (AMD EPYC), summing to 18 s.", "Together these used 57 vCPU-minutes."]}}